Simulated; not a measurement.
{"material": "Pna2₁ ZnGeN₂(100) on 6H SiC(0001)B", "family": "junctions of semiconductors and insulators", "design": {"substrate": "SiC 6H", "film": "ZnGeN2", "fit": 1}, "method": "One abrupt interface between two stoichiometric slabs in vacuum, at 0 K, with the film strained to the substrate. Indices are on the axes of each space group's standard setting. Each crystal was relaxed beforehand in r²SCAN+rVV10 in VASP. The learned potential PET-MAD ranked its faces and endings, and with D3 chose the arrangement, and but for magnetic metals and some other magnets set the film's thinning and inner displacements and each slab's far face, which DFT holds as they are. r²SCAN+rVV10 in our DFT code (PAW, 480 eV, dipole correction) relaxed up to 6 Å on each side of the interface, and the same atoms of each slab alone, for up to three pairs of endings. The values are those of the pair whose joined cell has the lowest energy in that DFT, once their unlike far faces are allowed for. The joined cells have the same atoms, and what one far face costs more than another is taken from single points of the same method, on slabs as wide as one repeat of the ending, which have those far faces, as the potential relaxed them, under the same top. Band edges are those of the unstrained bulk crystals in HSE06, plus any spin–orbit shift, lined up by the atoms' potentials in each slab's middle, and followed to the interface along any field there. The spin–orbit shifts of ZnGeN₂ are from r²SCAN in VASP.", "check_against_measurements": {"summary": "The valence offsets were compared with published measurements on 103 pairs, whatever face was measured, and the conduction offsets on 40, many of them derived from measured gaps. They were 0.91 and 0.93 eV off (root mean square). Half of the valence offsets were within 0.38 eV, but 19 missed by over 1 eV, and the worst by 3.9 eV. Sorted afterwards, those with a face that is said to be made neutral by a partly filled plane, or with a warning of a field, did no better than predicting no change, and those with a gap of over 6 eV were about 1.2 eV off. The work and the dipole are unchecked. About a fifth of the library was added after this comparison: most of its magnets, ordered alloys and semimetals, every crystal of over 24 atoms, and those with Pr, Nd or a noble gas.", "properties": {"valence offset": {"bar": "missed, with a mean error in a change of 0.92 eV, against a bar of 0.35 and 1.76 for predicting no change", "least_change_taken_as_resolved": "0.95 eV"}, "conduction offset": {"bar": "missed, with a mean error in a change of 0.70 eV, against a bar of 0.35 and 1.42 for predicting no change", "least_change_taken_as_resolved": "0.95 eV"}}}, "warnings": ["Nothing tests how far the two crystals would react in time, or whether this interface could be grown. Other faces, endings or oxygen contents can give very different values."], "caution": "Some of these results are doubtful; see the notes after them.", "substrate": {"formula": "SiC", "space_group": "P6_3mc (6H)", "lattice_lengths_A": [3.074, 3.074, 15.086], "face": "(0001)B", "cells_in_the_ending": 4, "outer_planes_before_relaxing": "Si, C₄ at 1.9 Å, Si₄ at 2.5 Å", "on_the_relaxed_bare_face": "each element's outermost atom lies at a depth of 0.0 Å for Si and 0.9 Å for C", "hse06_gap_eV": 2.91, "r2scan_rvv10_gap_without_spin_orbit_coupling_eV": 2.36, "spin_orbit_coupling_included": false, "bare_ionisation_energy_eV": 5.78, "bare_electron_affinity_eV": 2.86}, "film": {"formula": "ZnGeN2", "space_group": "Pna2_1", "lattice_lengths_A": [5.439, 6.42, 5.182], "face": "(100)", "cells_in_the_ending": 1, "outer_planes_before_relaxing": "ZnGeN₂, ZnGeN₂ at 1.0 Å, ZnGeN₂ at 2.8 Å", "on_the_relaxed_bare_face": "each element's outermost atom lies at a depth of 0.0 Å for N, 0.3 Å for Zn and 0.5 Å for Ge", "note": "The lattice lengths are the unstrained crystal's, and the bare levels the strained film's.", "hse06_gap_eV": 3.26, "r2scan_rvv10_gap_without_spin_orbit_coupling_eV": 2.27, "spin_orbit_coupling_included": true, "bare_ionisation_energy_eV": 6.88, "bare_electron_affinity_eV": 3.61}, "fit": "2 cells of ZnGeN₂(100) on 8 of SiC(0001)B, in 65.5 Å² and 256 atoms; the film is strained by +2.8% and −4.2% in the plane and +1.0% along its normal", "values": {"valence_offset_eV": -0.08, "conduction_offset_eV": 0.27, "work_of_separation_J_per_m2": 2.77, "shortest_distance_across_A": 1.64, "interface_dipole_eV": 1.02, "alignment": "between types I and II, as the two valence edges are nearly level"}, "standard_errors": {"valence_offset_eV": 0.5, "conduction_offset_eV": 0.5, "interface_dipole_eV": 0.54, "shortest_distance_across_A": 0.01}, "definitions": {"valence_offset_eV": "The film's valence edge less the substrate's.", "conduction_offset_eV": "The film's conduction edge less the substrate's.", "work_of_separation_J_per_m2": "The energy to part the interface into two relaxed slabs, with the film still strained.", "shortest_distance_across_A": "The shortest distance between an atom of the substrate and one of the film.", "interface_dipole_eV": "How far joining raises the film's levels against the substrate's, from where a common vacuum level puts them.", "standard_errors": "Rough allowances for tied endings, a field in a slab, charge in r²SCAN's bands or a semimetal's gap on the k-mesh. They aren't statistical, and leave out the method's own error."}, "search": ["the learned potential PET-MAD, with D3's dispersion, relaxed 48 placings of 3 pairs of endings, and has a work of separation of 2.87 J/m² for this one", "SiC(0001)B is made neutral by a partly filled outer plane, and ends, before relaxing and in 4 cells of its face, in Si, C₄ at 1.9 Å, Si₄ at 2.5 Å", "ZnGeN₂ ends, before relaxing and in one cell of its face, in ZnGeN₂, ZnGeN₂ at 1.0 Å, ZnGeN₂ at 2.8 Å"], "other_endings": ["in the same DFT with SiC ending in another arrangement of the same planes, which ranks 0.04 J/m² behind: valence offset −1.07 eV, conduction offset −0.72 eV, dipole −0.05 eV and work of separation 2.77 J/m², with a bare ionisation energy of 5.86 eV for SiC and N–Si nearest across (its joined cell's furthest atom, of Si, moved 1.82 Å; less sure, for a field in a slab, states deep in a bare slab's gap, a rearranged joined cell and a rearranged bare slab)", "in the same DFT with SiC ending in C₃, Si₄ at 0.6 Å, C₄ at 2.5 Å, which ranks 0.57 J/m² behind: valence offset −0.72 eV, conduction offset −0.37 eV, dipole −1.23 eV and work of separation 3.09 J/m², with a bare ionisation energy of 7.39 eV for SiC and N–C nearest across (its joined cell's furthest atom, of Si, moved 0.37 Å; less sure, for a field in a slab, next to no gap in the joined cell and states deep in a bare slab's gap)", "another pair of endings ties with the first in this ranking, so its values could have come first"], "bonding": "shortest distance across 1.64 Å (N–Si, the film's atom first); contacts within 1.17 times their covalent radii and 0.7 Å of both atoms' shortest: N–Si 3.1 per nm² at 1.64–1.68 Å, Zn–C 3.1 per nm² at 2.14–2.27 Å, Ge–C 3.1 per nm² at 2.19–2.22 Å", "structure": {"cell_A": [[6.149, 0.0, 0.0], [0.0, 10.65, 0.0], [0.0, 0.0, 53.76]], "symbols": "Si Si Si C C C C Si Si Si Si C C C C Si Si Si Si C C C C Si Si Si Si C C C C Si Si Si Si C C C C Si Si Si Si C C C C Si Si Si Si C C C C Si Si Si Si C C C C Si Si Si Si C C C C Si Si Si Si C C C C Si Si Si Si C C C C Si Si Si Si C C C C Si Si Si Si C C C C Si Si Si Si C C C C Si Si Si Si C C C C Si Si Si Si C C C C Si Si Si Si C C C C Si Si Si Si C C C C Si N Zn Ge N N Ge Zn N N Zn Ge N N Ge Zn N N Zn Ge N N Ge Zn N N Zn Ge N N Ge Zn N N Zn Ge N N Ge Zn N N Zn Ge N N Ge Zn N N Zn Ge N N Ge Zn N N Zn Ge N N Ge Zn N N Zn Ge N N Ge Zn N N Zn Ge N N Ge Zn N N Zn Ge N N Ge Zn N N Zn Ge N N Ge Zn N N Zn Ge N N Ge Zn N N Zn Ge N N Ge Zn N", "substrate_atoms": 144, "positions_from_the_learned_potential_A": [[3.04, 3.52, 6.74], [1.54, 0.93, 6.74], [0.04, 3.52, 6.74], [1.54, 4.4, 7.02], [3.05, 1.78, 7.02], [4.61, 4.43, 6.99], [0.03, 1.79, 7.02], [1.54, 4.44, 8.9], [3.08, 1.77, 8.9], [4.61, 4.44, 9.0], [6.14, 1.77, 8.91], [6.14, 0.0, 9.54], [4.61, 2.66, 9.54], [3.08, 0.0, 9.54], [1.54, 2.66, 9.56], [0.0, 0.0, 11.44], [4.61, 2.66, 11.44], [3.07, -0.0, 11.44], [1.54, 2.66, 11.44], [1.54, 4.44, 12.07], [3.07, 1.77, 12.07], [4.61, 4.44, 12.07], [-0.0, 1.77, 12.07], [1.54, 4.44, 13.96], [3.07, 1.77, 13.96], [4.61, 4.44, 13.96], [-0.0, 1.77, 13.96], [4.61, 0.89, 14.59], [3.07, 3.55, 14.59], [1.54, 0.89, 14.59], [-0.0, 3.55, 14.59], [4.61, 0.89, 16.47], [3.07, 3.55, 16.47], [1.54, 0.89, 16.47], [-0.0, 3.55, 16.47], [0.0, 0.0, 17.1], [4.61, 2.66, 17.1], [3.07, -0.0, 17.1], [1.54, 2.66, 17.1], [0.0, 0.0, 18.99], [4.61, 2.66, 18.99], [3.07, -0.0, 18.99], [1.54, 2.66, 18.99], [4.61, 0.89, 19.62], [3.07, 3.55, 19.62], [1.54, 0.89, 19.62], [-0.0, 3.55, 19.62], [4.61, 0.89, 21.5], [3.07, 3.55, 21.5], [1.54, 0.89, 21.5], [-0.0, 3.55, 21.5], [1.54, 4.44, 22.13], [3.07, 1.77, 22.13], [4.61, 4.44, 22.13], [-0.0, 1.77, 22.13], [1.54, 4.45, 23.96], [3.09, 1.78, 24.02], [4.61, 4.41, 24.02], [6.14, 1.78, 24.02], [0.01, 10.63, 24.63], [4.61, 2.66, 24.74], [3.06, 10.64, 24.63], [1.54, 2.69, 24.54], [6.08, 10.62, 26.51], [4.61, 2.65, 26.75], [3.14, 10.62, 26.51], [1.54, 2.76, 26.37], [1.54, 4.43, 27.22], [2.96, 1.76, 27.1], [4.6, 4.54, 27.25], [0.12, 1.76, 27.09], [1.53, 1.12, 28.09], [6.11, 8.85, 6.74], [4.61, 6.25, 6.74], [3.11, 8.85, 6.74], [4.61, 9.73, 7.02], [6.13, 7.11, 7.02], [1.54, 9.76, 6.99], [3.1, 7.11, 7.02], [4.61, 9.77, 8.9], [0.01, 7.09, 8.9], [1.54, 9.76, 9.0], [3.07, 7.1, 8.91], [3.07, 5.33, 9.54], [1.54, 7.98, 9.54], [0.0, 5.33, 9.54], [4.61, 7.99, 9.56], [3.07, 5.32, 11.44], [1.54, 7.99, 11.44], [-0.0, 5.32, 11.44], [4.61, 7.99, 11.44], [4.61, 9.76, 12.07], [-0.0, 7.1, 12.07], [1.54, 9.76, 12.07], [3.07, 7.1, 12.07], [4.61, 9.76, 13.96], [-0.0, 7.1, 13.96], [1.54, 9.76, 13.96], [3.07, 7.1, 13.96], [1.54, 6.21, 14.59], [-0.0, 8.87, 14.59], [4.61, 6.21, 14.59], [3.07, 8.87, 14.59], [1.54, 6.21, 16.47], [-0.0, 8.87, 16.47], [4.61, 6.21, 16.47], [3.07, 8.87, 16.47], [3.07, 5.32, 17.1], [1.54, 7.99, 17.1], [-0.0, 5.32, 17.1], [4.61, 7.99, 17.1], [3.07, 5.32, 18.99], [1.54, 7.99, 18.99], [-0.0, 5.32, 18.99], [4.61, 7.99, 18.99], [1.54, 6.21, 19.62], [-0.0, 8.87, 19.62], [4.61, 6.21, 19.62], [3.07, 8.87, 19.62], [1.54, 6.21, 21.5], [-0.0, 8.87, 21.5], [4.61, 6.21, 21.5], [3.07, 8.87, 21.5], [4.61, 9.76, 22.13], [-0.0, 7.1, 22.13], [1.54, 9.76, 22.13], [3.07, 7.1, 22.13], [4.61, 9.77, 23.98], [0.01, 7.1, 24.02], [1.54, 9.74, 24.02], [3.06, 7.1, 24.02], [3.06, 5.31, 24.62], [1.54, 7.99, 24.74], [0.01, 5.31, 24.62], [4.61, 8.0, 24.54], [3.03, 5.3, 26.49], [1.54, 7.94, 26.72], [0.04, 5.3, 26.5], [4.61, 8.09, 26.37], [4.61, 9.75, 27.14], [6.03, 7.08, 27.08], [1.55, 9.83, 27.36], [3.18, 7.07, 27.1], [4.61, 6.42, 28.11], [3.04, 9.13, 47.02], [3.09, 7.29, 46.72], [0.04, 7.19, 46.5], [0.07, 8.92, 46.76], [1.51, 6.24, 46.15], [1.62, 4.35, 46.12], [4.58, 9.74, 46.06], [4.68, 6.44, 45.86], [1.59, 9.14, 44.26], [1.54, 7.1, 44.12], [4.58, 7.07, 44.05], [4.53, 8.92, 44.06], [3.13, 6.26, 43.3], [3.05, 4.37, 43.27], [6.14, 9.72, 43.22], [6.06, 6.45, 43.13], [2.99, 9.12, 41.5], [3.07, 7.06, 41.42], [6.14, 7.05, 41.37], [0.07, 8.93, 41.32], [1.45, 6.27, 40.55], [1.53, 4.39, 40.51], [4.6, 9.73, 40.46], [4.68, 6.46, 40.38], [1.61, 9.12, 38.75], [1.53, 7.06, 38.67], [4.6, 7.05, 38.62], [4.52, 8.93, 38.58], [3.14, 6.27, 37.8], [3.06, 4.39, 37.77], [6.14, 9.72, 37.71], [6.06, 6.46, 37.63], [2.99, 9.12, 36.01], [3.07, 7.06, 35.92], [6.14, 7.05, 35.87], [0.07, 8.93, 35.83], [1.45, 6.27, 35.06], [1.53, 4.39, 35.02], [4.6, 9.73, 34.96], [4.68, 6.46, 34.88], [1.61, 9.13, 33.24], [1.54, 7.08, 33.23], [4.61, 7.05, 33.14], [4.53, 8.93, 33.06], [3.13, 6.26, 32.37], [3.04, 4.4, 32.24], [6.13, 9.75, 32.2], [6.09, 6.47, 32.23], [3.02, 9.1, 30.45], [3.0, 7.06, 30.53], [0.03, 7.02, 30.47], [0.01, 8.9, 30.27], [1.45, 6.28, 29.67], [1.5, 4.49, 29.41], [4.6, 9.87, 29.27], [4.65, 6.35, 29.75], [3.04, 3.81, 47.02], [3.09, 1.96, 46.72], [0.04, 1.87, 46.5], [0.07, 3.6, 46.76], [1.51, 0.92, 46.15], [1.62, 9.68, 46.12], [4.58, 4.41, 46.06], [4.68, 1.11, 45.86], [1.59, 3.82, 44.26], [1.54, 1.78, 44.12], [4.58, 1.74, 44.05], [4.53, 3.6, 44.06], [3.13, 0.93, 43.3], [3.05, 9.69, 43.27], [6.14, 4.39, 43.22], [6.06, 1.12, 43.13], [2.99, 3.8, 41.5], [3.07, 1.74, 41.42], [6.14, 1.73, 41.37], [0.07, 3.61, 41.32], [1.45, 0.94, 40.55], [1.53, 9.72, 40.51], [4.6, 4.4, 40.46], [4.68, 1.13, 40.38], [1.61, 3.79, 38.75], [1.53, 1.74, 38.67], [4.6, 1.73, 38.62], [4.52, 3.6, 38.58], [3.14, 0.94, 37.8], [3.06, 9.72, 37.77], [6.14, 4.4, 37.71], [6.06, 1.13, 37.63], [2.99, 3.8, 36.01], [3.07, 1.74, 35.92], [6.14, 1.73, 35.87], [0.07, 3.61, 35.83], [1.45, 0.94, 35.06], [1.53, 9.72, 35.02], [4.6, 4.4, 34.96], [4.68, 1.13, 34.88], [1.6, 3.8, 33.25], [1.54, 1.75, 33.21], [4.61, 1.73, 33.14], [4.52, 3.61, 33.04], [3.14, 0.94, 32.36], [3.07, 9.73, 32.26], [0.0, 4.41, 32.18], [6.1, 1.15, 32.2], [2.93, 3.79, 30.43], [3.11, 1.76, 30.51], [6.02, 1.72, 30.43], [0.1, 3.59, 30.25], [1.44, 0.86, 29.74], [1.52, 9.59, 29.56], [4.58, 4.22, 29.47], [4.63, 1.15, 29.53]], "relaxed_positions_A": [[3.04, 3.52, 6.74], [1.54, 0.93, 6.74], [0.04, 3.52, 6.74], [1.54, 4.4, 7.02], [3.05, 1.78, 7.02], [4.61, 4.43, 6.99], [0.03, 1.79, 7.02], [1.54, 4.44, 8.9], [3.08, 1.77, 8.9], [4.61, 4.44, 9.0], [6.14, 1.77, 8.91], [6.14, 0.0, 9.54], [4.61, 2.66, 9.54], [3.08, 0.0, 9.54], [1.54, 2.66, 9.56], [0.0, 0.0, 11.44], [4.61, 2.66, 11.44], [3.07, 0.0, 11.44], [1.54, 2.66, 11.44], [1.54, 4.44, 12.07], [3.07, 1.77, 12.07], [4.61, 4.44, 12.07], [0.0, 1.77, 12.07], [1.54, 4.44, 13.96], [3.07, 1.77, 13.96], [4.61, 4.44, 13.96], [0.0, 1.77, 13.96], [4.61, 0.89, 14.59], [3.07, 3.55, 14.59], [1.54, 0.89, 14.59], [0.0, 3.55, 14.59], [4.61, 0.89, 16.47], [3.07, 3.55, 16.47], [1.54, 0.89, 16.47], [0.0, 3.55, 16.47], [0.0, 0.0, 17.1], [4.61, 2.66, 17.1], [3.07, 0.0, 17.1], [1.54, 2.66, 17.1], [0.0, 0.0, 18.99], [4.61, 2.66, 18.99], [3.07, 0.0, 18.99], [1.54, 2.66, 18.99], [4.61, 0.89, 19.62], [3.07, 3.55, 19.62], [1.54, 0.89, 19.62], [0.0, 3.55, 19.62], [4.61, 0.89, 21.5], [3.07, 3.55, 21.5], [1.54, 0.89, 21.5], [0.0, 3.55, 21.5], [1.54, 4.44, 22.13], [3.07, 1.77, 22.13], [4.61, 4.44, 22.13], [0.0, 1.77, 22.13], [1.54, 4.45, 23.97], [3.09, 1.78, 24.03], [4.61, 4.41, 24.03], [6.13, 1.78, 24.03], [0.01, 10.64, 24.63], [4.61, 2.66, 24.75], [3.06, 10.64, 24.63], [1.54, 2.69, 24.55], [6.08, 10.62, 26.52], [4.61, 2.66, 26.78], [3.14, 10.62, 26.52], [1.54, 2.76, 26.37], [1.54, 4.43, 27.23], [2.96, 1.76, 27.12], [4.61, 4.54, 27.26], [0.12, 1.77, 27.1], [1.53, 1.13, 28.11], [6.11, 8.85, 6.74], [4.61, 6.25, 6.74], [3.11, 8.85, 6.74], [4.61, 9.73, 7.02], [6.13, 7.11, 7.02], [1.54, 9.76, 6.99], [3.1, 7.11, 7.02], [4.61, 9.77, 8.9], [0.01, 7.09, 8.9], [1.54, 9.76, 9.0], [3.07, 7.1, 8.91], [3.07, 5.33, 9.54], [1.54, 7.98, 9.54], [0.0, 5.33, 9.54], [4.61, 7.99, 9.56], [3.07, 5.32, 11.44], [1.54, 7.99, 11.44], [0.0, 5.32, 11.44], [4.61, 7.99, 11.44], [4.61, 9.76, 12.07], [0.0, 7.1, 12.07], [1.54, 9.76, 12.07], [3.07, 7.1, 12.07], [4.61, 9.76, 13.96], [0.0, 7.1, 13.96], [1.54, 9.76, 13.96], [3.07, 7.1, 13.96], [1.54, 6.21, 14.59], [0.0, 8.87, 14.59], [4.61, 6.21, 14.59], [3.07, 8.87, 14.59], [1.54, 6.21, 16.47], [0.0, 8.87, 16.47], [4.61, 6.21, 16.47], [3.07, 8.87, 16.47], [3.07, 5.32, 17.1], [1.54, 7.99, 17.1], [0.0, 5.32, 17.1], [4.61, 7.99, 17.1], [3.07, 5.32, 18.99], [1.54, 7.99, 18.99], [0.0, 5.32, 18.99], [4.61, 7.99, 18.99], [1.54, 6.21, 19.62], [0.0, 8.87, 19.62], [4.61, 6.21, 19.62], [3.07, 8.87, 19.62], [1.54, 6.21, 21.5], [0.0, 8.87, 21.5], [4.61, 6.21, 21.5], [3.07, 8.87, 21.5], [4.61, 9.76, 22.13], [0.0, 7.1, 22.13], [1.54, 9.76, 22.13], [3.07, 7.1, 22.13], [4.61, 9.77, 23.98], [0.01, 7.1, 24.03], [1.54, 9.74, 24.03], [3.06, 7.1, 24.02], [3.06, 5.31, 24.62], [1.54, 7.99, 24.74], [0.01, 5.31, 24.62], [4.61, 8.0, 24.55], [3.03, 5.3, 26.5], [1.54, 7.95, 26.73], [0.04, 5.3, 26.5], [4.61, 8.08, 26.38], [4.61, 9.75, 27.15], [6.04, 7.08, 27.1], [1.55, 9.83, 27.36], [3.18, 7.08, 27.11], [4.61, 6.43, 28.13], [3.04, 9.13, 47.04], [3.09, 7.29, 46.74], [0.04, 7.19, 46.52], [0.07, 8.92, 46.78], [1.51, 6.24, 46.17], [1.62, 4.35, 46.14], [4.58, 9.74, 46.08], [4.68, 6.44, 45.88], [1.59, 9.14, 44.28], [1.54, 7.1, 44.14], [4.58, 7.07, 44.07], [4.53, 8.92, 44.08], [3.13, 6.26, 43.32], [3.05, 4.37, 43.29], [6.14, 9.72, 43.24], [6.06, 6.45, 43.15], [2.99, 9.12, 41.52], [3.07, 7.06, 41.44], [6.14, 7.05, 41.39], [0.07, 8.93, 41.35], [1.45, 6.27, 40.57], [1.53, 4.39, 40.53], [4.6, 9.73, 40.48], [4.68, 6.46, 40.4], [1.61, 9.12, 38.77], [1.53, 7.06, 38.69], [4.6, 7.05, 38.64], [4.52, 8.93, 38.6], [3.14, 6.27, 37.83], [3.07, 4.39, 37.79], [6.14, 9.72, 37.73], [6.06, 6.46, 37.65], [2.99, 9.12, 36.03], [3.07, 7.06, 35.95], [6.14, 7.05, 35.89], [0.07, 8.93, 35.85], [1.45, 6.27, 35.08], [1.53, 4.39, 35.04], [4.6, 9.73, 34.98], [4.68, 6.46, 34.9], [1.61, 9.13, 33.26], [1.54, 7.08, 33.24], [4.61, 7.05, 33.16], [4.53, 8.93, 33.08], [3.14, 6.26, 32.39], [3.05, 4.4, 32.25], [6.13, 9.75, 32.22], [6.09, 6.47, 32.25], [3.03, 9.1, 30.47], [3.0, 7.07, 30.55], [0.03, 7.02, 30.49], [0.01, 8.9, 30.29], [1.45, 6.28, 29.69], [1.5, 4.49, 29.42], [4.6, 9.88, 29.29], [4.65, 6.34, 29.77], [3.04, 3.81, 47.04], [3.09, 1.96, 46.74], [0.04, 1.87, 46.52], [0.07, 3.6, 46.78], [1.51, 0.92, 46.17], [1.62, 9.68, 46.14], [4.58, 4.41, 46.08], [4.68, 1.11, 45.88], [1.59, 3.82, 44.28], [1.54, 1.78, 44.14], [4.58, 1.74, 44.07], [4.53, 3.6, 44.08], [3.13, 0.93, 43.32], [3.05, 9.69, 43.29], [6.14, 4.39, 43.24], [6.06, 1.13, 43.15], [2.99, 3.8, 41.52], [3.07, 1.74, 41.44], [6.14, 1.73, 41.39], [0.07, 3.61, 41.35], [1.45, 0.94, 40.57], [1.53, 9.72, 40.53], [4.6, 4.4, 40.48], [4.68, 1.13, 40.4], [1.61, 3.79, 38.77], [1.53, 1.74, 38.69], [4.6, 1.73, 38.64], [4.52, 3.6, 38.6], [3.14, 0.94, 37.83], [3.07, 9.72, 37.79], [6.14, 4.4, 37.73], [6.06, 1.13, 37.65], [2.99, 3.8, 36.03], [3.07, 1.74, 35.95], [6.14, 1.73, 35.89], [0.07, 3.61, 35.85], [1.45, 0.94, 35.08], [1.53, 9.72, 35.04], [4.6, 4.4, 34.98], [4.68, 1.13, 34.9], [1.61, 3.8, 33.27], [1.54, 1.76, 33.23], [4.61, 1.73, 33.16], [4.52, 3.61, 33.06], [3.14, 0.93, 32.38], [3.07, 9.73, 32.27], [0.0, 4.41, 32.2], [6.1, 1.15, 32.22], [2.92, 3.79, 30.45], [3.11, 1.76, 30.53], [6.02, 1.73, 30.46], [0.11, 3.59, 30.27], [1.43, 0.86, 29.76], [1.52, 9.6, 29.57], [4.58, 4.2, 29.5], [4.63, 1.17, 29.53]], "largest_force_eV_per_A": 0.037}, "notes_on_the_results": {"warnings": ["The slab of SiC carries a field, by which its levels are put 0.27 eV lower at the interface than in its middle. The values are less sure for that.", "Alone, the slab of SiC has states deep in its gap, as a face that isn't fully reconstructed does. Its bare levels, the dipole and the work may therefore be far from a real surface's, and so may the line-up where the crystals hardly bond.", "The joined cell has rearranged, moving an atom of Si in SiC by 1.9 Å, and another search could end elsewhere.", "Alone, the slab of SiC has rearranged, moving an atom of Si by 2.0 Å, much as in the joined cell. Its bare levels are that slab's, and the work is measured against it.", "The comparison with measurements ranked the pairs of endings by their works of separation less the learned potential's costs of cutting their faces, and wasn't repeated with this ranking."]}, "run_times": ["structure search with the learned potential PET-MAD and D3 (256 atoms): 867 s on 16 vCPUs (AMD EPYC).", "r²SCAN+rVV10 potentials and edges of a bulk crystal in our DFT code, 2 runs (12 to 16 atoms): 10 s each on 16 vCPUs (AMD EPYC).", "HSE06 band edges of a bulk crystal in our DFT code, 2 runs (12 to 16 atoms): 13 to 16 s each on 16 vCPUs (AMD EPYC, Intel Xeon).", "r²SCAN+rVV10 relaxation of a slab in our DFT code, 7 runs (112 to 256 atoms): 83 to 1,465 s each on 16 vCPUs (AMD EPYC, Intel Xeon).", "r²SCAN+rVV10 single point of a slab in our DFT code, 7 runs (112 to 256 atoms): 40 to 325 s each on 16 vCPUs (AMD EPYC, Intel Xeon).", "r²SCAN+rVV10 single points of two or three slabs that differ in their far faces, for the ranking, in our DFT code, 2 runs (72 to 120 atoms): 95 to 205 s each on 16 vCPUs (Intel Xeon).", "HSE06 band edges of SiC, at listed points and over the zone, in our DFT code (12 atoms): 10 s on 16 vCPUs (AMD EPYC).", "HSE06 band edges of ZnGeN₂, at listed points and over the zone, in our DFT code (16 atoms): 12 s on 16 vCPUs (Intel Xeon)."]}